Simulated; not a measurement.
{"series": "O replaced by 2 Br (1 for each (1×1) cell), on bare (110) faces of the class: oxide", "what_changes": "the material, and with it the slab's cell and thickness", "about": "These values are gathered from the members' own records, and the series may have further members that aren't given here. A pair of members is compared in the methods that have both. The methods disagree on it if two put it in opposite orders, each by more than any stated margin, and it's otherwise too close to tell if one is within that margin. Signs are counted likewise. A percentage is null where the mean size is within the margin. Agreement between methods doesn't show that they're right.", "quantities": [{"quantity": "the mean energy of O(surface) + 2 HBr(g) → 2 Br(surface) + H₂O(g), in eV", "methods_and_checks": ["r²SCAN+rVV10, on the lowest structures that a search on learned potentials and DFT's relaxations found. A mean or a change counts from the starting surface. RPBE, rev-vdW-DF2 and HSE06 are single points on the r²SCAN+rVV10 structures and lattice, and of those only rev-vdW-DF2 has dispersion. The cell keeps the untreated lattice, so a modified layer can be strained. Energies have no zero-point, thermal or spin–orbit terms, and none is a barrier. These values haven't been checked against measurements."], "members": [{"member": "bare rutile GeO₂(110), at 5.6 per nm²", "note": "Back bonds broken in the cell, besides those of the atoms that were exchanged: 22. Added atoms that lie beneath a neighbour: 2. Atoms other than H, N, O, S and halogens that lie over 1.2 Å from the starting places that they best match: 7 Ge (up to 6.0 Å; 5 lifted by over 1.5 Å, and at most 4.8). New bonds among the surface's own atoms: 7 Ge–O.", "r²SCAN+rVV10": -0.79, "RPBE": -1.05, "rev-vdW-DF2": -0.86, "HSE06": -0.93}, {"member": "bare rutile SnO₂(110), at 4.7 per nm²", "note": "The added atoms lie on the surface, and break none of its back bonds. Its own record lists a doubt.", "r²SCAN+rVV10": -1.59, "RPBE": -0.44, "rev-vdW-DF2": -1.37, "HSE06": -1.16}, {"member": "bare rutile TiO₂(110), at 5.2 per nm²", "note": "Back bonds broken in the cell, besides those of the atoms that were exchanged: 3. Added atoms that lie beneath a neighbour: 0. Atoms other than H, N, O, S and halogens that lie over 1.2 Å from the starting places that they best match: 3 Ti (up to 2.6 Å; 3 lifted by over 1.5 Å, and at most 2.2). New bonds among the surface's own atoms: 1 Ti–O.", "r²SCAN+rVV10": -0.56, "RPBE": 0.14, "rev-vdW-DF2": -0.46, "HSE06": -0.19}], "agreement": {"margin": 0.03, "all methods": {"on_each_member's_sign": {"agree": 2, "disagree": 1}, "on_each_pair's_order": {"agree": 2, "disagree": 1}}, "RPBE against r²SCAN+rVV10": {"on_each_member's_sign": {"agree": 2, "disagree": 1}, "on_each_pair's_order": {"agree": 2, "disagree": 1}, "mean_difference": 0.53, "mean_absolute_difference_as_percent_of_the_mean_size": 71.8, "mean_absolute_difference_in_changes_between_members_as_percent_of_their_mean_size": 136.9}, "rev-vdW-DF2 against r²SCAN+rVV10": {"on_each_member's_sign": {"agree": 3, "disagree": 0}, "on_each_pair's_order": {"agree": 3, "disagree": 0}, "mean_difference": 0.0833, "mean_absolute_difference_as_percent_of_the_mean_size": 13.3, "mean_absolute_difference_in_changes_between_members_as_percent_of_their_mean_size": 28.2}, "HSE06 against r²SCAN+rVV10": {"on_each_member's_sign": {"agree": 3, "disagree": 0}, "on_each_pair's_order": {"agree": 3, "disagree": 0}, "mean_difference": 0.22, "mean_absolute_difference_as_percent_of_the_mean_size": 32.0, "mean_absolute_difference_in_changes_between_members_as_percent_of_their_mean_size": 55.3}}}, {"quantity": "the rise of the vacuum level over the slab's inside, in eV", "methods_and_checks": [{"for": ["bare rutile GeO₂(110), at 5.6 per nm²", "bare rutile TiO₂(110), at 5.2 per nm²"], "about": "r²SCAN+rVV10, on the lowest structures that a search on learned potentials and DFT's relaxations found. A mean or a change counts from the starting surface. RPBE, rev-vdW-DF2 and HSE06 are single points on the r²SCAN+rVV10 structures and lattice, and of those only rev-vdW-DF2 has dispersion. The cell keeps the untreated lattice, so a modified layer can be strained. Energies have no zero-point, thermal or spin–orbit terms, and none is a barrier. These values haven't been checked against measurements. A rebuilt layer's shift of levels depends on the structure that its search ended in, which all the methods share. In 76 such layers a second search moved it by a mean 22% (0.24 eV) in r²SCAN+rVV10, and by up to 2 eV, with a change of sign. It moved 78 plain overlayers' shifts by a mean 4%, and seven of those by 0.05 to 0.5 eV."}, {"for": ["bare rutile SnO₂(110), at 4.7 per nm²"], "about": "r²SCAN+rVV10, on the lowest structures that a search on learned potentials and DFT's relaxations found. A mean or a change counts from the starting surface. RPBE, rev-vdW-DF2 and HSE06 are single points on the r²SCAN+rVV10 structures and lattice, and of those only rev-vdW-DF2 has dispersion. The cell keeps the untreated lattice, so a modified layer can be strained. Energies have no zero-point, thermal or spin–orbit terms, and none is a barrier. These values haven't been checked against measurements."}], "members": [{"member": "bare rutile GeO₂(110), at 5.6 per nm²", "r²SCAN+rVV10": -0.9, "RPBE": -0.81, "rev-vdW-DF2": -0.92, "HSE06": -0.91}, {"member": "bare rutile SnO₂(110), at 4.7 per nm²", "note": "Its own record lists a doubt.", "r²SCAN+rVV10": -0.69, "RPBE": -0.76, "rev-vdW-DF2": -1.0, "HSE06": -0.77}, {"member": "bare rutile TiO₂(110), at 5.2 per nm²", "r²SCAN+rVV10": 0.93, "RPBE": 0.95, "rev-vdW-DF2": 0.77, "HSE06": 0.96}], "agreement": {"margin": 0.03, "all methods": {"on_each_member's_sign": {"agree": 3, "disagree": 0}, "on_each_pair's_order": {"agree": 2, "disagree": 1}}, "RPBE against r²SCAN+rVV10": {"on_each_member's_sign": {"agree": 3, "disagree": 0}, "on_each_pair's_order": {"agree": 3, "disagree": 0}, "mean_difference": 0.0133, "mean_absolute_difference_as_percent_of_the_mean_size": 7.1, "mean_absolute_difference_in_changes_between_members_as_percent_of_their_mean_size": 8.7}, "rev-vdW-DF2 against r²SCAN+rVV10": {"on_each_member's_sign": {"agree": 3, "disagree": 0}, "on_each_pair's_order": {"agree": 2, "disagree": 1}, "mean_difference": -0.163, "mean_absolute_difference_as_percent_of_the_mean_size": 19.4, "mean_absolute_difference_in_changes_between_members_as_percent_of_their_mean_size": 15.8}, "HSE06 against r²SCAN+rVV10": {"on_each_member's_sign": {"agree": 3, "disagree": 0}, "on_each_pair's_order": {"agree": 3, "disagree": 0}, "mean_difference": -0.02, "mean_absolute_difference_as_percent_of_the_mean_size": 4.8, "mean_absolute_difference_in_changes_between_members_as_percent_of_their_mean_size": 6.0}}}]}